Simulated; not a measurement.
{"reaction": "BCl3 + SiHCl3 → BCl2SiCl3 + HCl", "what": "Silylation in the gas: the SiCl3 of SiHCl3 takes the place of Cl on B, and that leaves with its H.", "about": "One reaction of two uncharged molecules in the gas. The first is a precursor for atomic layer or chemical vapour deposition, a fragment of one or the product of its earlier exchanges, and the other a co-reactant, etchant, by-product or radical that it may meet. Such reactions run where doses overlap, and are only analogues of those on a surface. The reaction was listed by rule, so the same pair may react faster in another way, and its molecules may never have been made. Each is taken as a monomer, though some, such as BH3 and many of Al's, dimerise. Formulas show which atoms are joined, and no multiple bonds.", "method": {"program": "PySCF 2.15.1, in Gaussian basis sets with density fitting. Elements beyond Kr have scalar-relativistic core potentials, and lighter ones no relativity.", "search": "The learned potential OrbMol-v2 searched each molecule's shapes, conformers and spins. It sought the path from random guesses with the bonds half made, and by drawing the free molecules together, and followed each saddle down on both sides. Isomers of one complex are taken to interconvert freely.", "structures": "The lowest few forms of each molecule and the lowest path's saddles were relaxed in ωB97X-D3(BJ), in def2-TZVP with def2-SVP on C and H. So were that path's intermediates, and the reactants' complex and the deepest one where the potential binds them by over 34 kJ/mol, in one whole spin. That functional also gave the harmonic vibrations (by finite differences), the dipoles, the Mayer bond orders and the Hirshfeld charges, whose free atoms are spherical, spin-restricted Hartree–Fock ones.", "energies": "Single points on those structures in def2-TZVPD, with no counterpoise correction. ωB97M-V is the main method, and each molecule has the spin that is lowest in it. Open shells are unrestricted, and so is a singlet saddle, pair's complex or molecule with a partly filled d shell, where ωB97X-D3(BJ) finds that lower. Those states were tested for stability only in that functional, from which the others start. The d⁰ molecules of Cr, Ru and Os were tested too, unless a doubt says otherwise, but are taken as open shells only where all four functionals prefer that by 8 kJ/mol or more, since exact exchange favours it. Other singlet molecules are restricted and untested. r²SCAN has no exact exchange, and usually puts barriers too low. Spin–orbit coupling is left out, but for the levels of free O, OH and halogen atoms, which are from separate first-order PBE0 runs in our DFT code.", "CCSD(T)": "On restricted Hartree–Fock orbitals with a frozen core, in def2-TZVPP, plus MP2's change on going to def2-QZVPP. It isn't extrapolated to a complete basis. Transition metals' outer s and p shells, and the d shells of Ga to Br and In to I, are correlated in these valence bases with no counterpoise correction, which overbinds their saddles and complexes (by up to 26 kJ/mol, or 39%, in a few tests in MP2).", "thermal_terms": "Ideal gases at 1 bar, of rigid rotors with unscaled harmonic vibrations, each in one conformer. The entropy of modes under about 100 cm⁻¹ is damped by Grimme's formula. All the methods share these terms.", "rates": "Transition-state theory from the free reactants over each saddle, with Eckart's tunnelling. That is in series with their meeting, as hard spheres 5 Å across, and with the products' parting, by detailed balance with such a meeting (or for a single product, with its falling apart at kT/h). They're forward rates, in the limit of high pressure, with any complex in a steady state. An error of 10 kJ/mol changes one eightfold at 300 °C. The shared entropies' error can be tenfold too, and isn't in the spread."}, "known_errors": ["Against measurements on small molecules, ωB97M-V missed three of our five marks. Its reaction enthalpies are off by 7 kJ/mol on average (8%) in 27 cases with no transition metal, which passed, and by 20 (24%) in 14 with one, which missed. Its 16 rates of abstraction are off threefold on average, which passed. Its 12 other rates are off twentyfold, and their changes between like cases by 106%, which missed. The worst are its only two of transition metals: Ti(NMe2)4 with NH3 is ten million times too slow, for no known reason, and Fe(CO)4 with H2, which changes spin, 20,000 times too fast. Its 20 activation energies are off by 7 kJ/mol (42%), which missed. In that order CCSD(T), which lacks that Ti case, is off by 6%, 16%, elevenfold, eightfold and 21%. Four more cases have no calculated rate. Nearly all the rates are of silanes and germanes, and none is of Mo, W, Ru, Rh or Ir, nor of an exchange between centres, a silylation, an addition to an oxo or a transfer of O.", "In 47 random cases with a rate, most of them small, a separate search from other random starts gave one over ten times higher in 1 (2%), by 300,000 times, and over ten times lower in 2.", "DFT refines only the potential's lowest saddle for a stage, unless that fails. "], "molecules": {"BCl3": {"spin": "singlet", "reacting_bonds": ["B–Cl 1.74 Å, order 1.33"], "charges_e": ["B +0.16"], "dipole_D": 0.0, "symmetry_number": 6}, "SiHCl3": {"spin": "singlet", "reacting_bonds": ["H–Si 1.47 Å, order 0.94"], "dipole_D": 0.83, "symmetry_number": 3}, "BCl2SiCl3": {"spin": "singlet", "reacting_bonds": ["B–Si 2.01 Å, order 0.90"], "charges_e": ["B +0.06"], "dipole_D": 0.88, "symmetry_number": 2}, "HCl": {"spin": "singlet", "reacting_bonds": ["H–Cl 1.28 Å, order 0.99"], "dipole_D": 1.26, "symmetry_number": 1}}, "reaction_enthalpy_at_298_K_kJ_mol": {"ωB97M-V": 90.4, "PW6B95-D3(BJ)": 88.3, "PBE0-D3(BJ)": 82.7, "r²SCAN-D4": 89.4, "CCSD(T)": 86.3, "range": "7.7 kJ/mol, 9% of their mean size", "signs": "agree"}, "of_which_zero_point_kJ_mol": -6.4, "reaction_entropy_at_298_K_J_mol_K": -3.0, "ωB97M-V_reaction_free_energy_at_1_bar_kJ_mol": {"100 °C": 92.3, "200 °C": 93.5, "300 °C": 94.8, "400 °C": 96.0}, "paths": [{"whole_spin": "singlet", "tries": 192, "path": "The lowest found. A lower one may exist.", "stages": [{"saddle_between": "the reactants' complex and the products' complex, by descents in DFT", "imaginary_mode_cm-1": "933i", "enthalpy_over_the_free_reactants_at_298_K_kJ_mol": {"ωB97M-V": 194.7, "PW6B95-D3(BJ)": 184.9, "PBE0-D3(BJ)": 165.8, "r²SCAN-D4": 169.4, "CCSD(T)": 196.8, "range": "31.0 kJ/mol, 17% of their mean size", "signs": "agree"}, "of_which_zero_point_kJ_mol": -5.8, "entropy_at_298_K_J_mol_K": -158.5, "parting": ["B–Cl 2.10 Å, order 0.68", "H–Si 1.91 Å, order 0.23"], "forming": ["B–Si 2.14 Å, order 0.64", "H–Cl 1.50 Å, order 0.48"], "other_bonds_between_the_two": ["B–H 1.43 Å, order 0.22"], "charge_on_the_first_reactants_atoms_e": -0.13, "structure_Å": "Cl 0.00 0.00 0.00; B 0.12 -0.51 -1.69; Cl -0.76 -1.92 -2.28; Cl -0.41 1.13 -2.89; Cl 3.38 0.66 -1.54; Si 2.19 -0.89 -2.06; H 0.82 0.32 -2.62; Cl 2.56 -1.41 -3.99; Cl 2.52 -2.46 -0.85"}]}], "rates": {"°C": [100, 200, 300, 400], "log10_rate_constant_cm3_per_molecule_and_s": {"ωB97M-V": [-41.8, -36.0, -32.2, -29.5], "PW6B95-D3(BJ)": [-40.4, -34.9, -31.3, -28.7], "PBE0-D3(BJ)": [-37.7, -32.8, -29.6, -27.3], "r²SCAN-D4": [-38.2, -33.2, -29.9, -27.5], "CCSD(T)": [-42.1, -36.2, -32.4, -29.7], "range": [4.4, 3.4, 2.8, 2.4]}, "ωB97M-V_log10_chance_per_collision": [-32.2, -26.5, -22.7, -20.1], "ωB97M-V_limited_at_300_°C_by": "a saddle", "ωB97M-V_tunnelling_factor_at_the_highest_saddle": [1.8, 1.4, 1.3, 1.2]}, "run_times": ["search over shapes, conformers and spins, with the learned potential OrbMol-v2, 4 runs (2 to 7 atoms): 10 to 19 s each on 4 vCPUs (AMD EPYC).", "ωB97X-D3(BJ) relaxations and vibrations, and single points in four functionals, in PySCF, 2 runs (2 to 4 atoms): 8 to 66 s each on 4 vCPUs (AMD EPYC).", "ωB97X-D3(BJ) relaxations and vibrations, and single points in four functionals, in PySCF, 2 runs (5 to 7 atoms): 83 to 466 s each on 8 vCPUs (AMD EPYC, Intel Xeon).", "search for a reaction's path, with the learned potential OrbMol-v2, 2 runs (9 atoms): 168 to 256 s each on 16 vCPUs (AMD EPYC).", "ωB97X-D3(BJ) saddle search and vibrations, and single points in four functionals, in PySCF (9 atoms): 1,592 s on 8 vCPUs (AMD EPYC).", "CCSD(T) in a triple-zeta basis, and MP2 in that and a quadruple-zeta one, in PySCF, 2 runs (7 to 9 atoms): 585 to 1,159 s each on 16 vCPUs (AMD EPYC).", "CCSD(T) in a triple-zeta basis, and MP2 in that and a quadruple-zeta one, in PySCF, 3 runs (2 to 5 atoms): 4 to 143 s each on 4 vCPUs (AMD EPYC)."]}